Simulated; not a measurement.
{"formula": "Fr2Ba2(CO3)3", "space_group": "I2_13", "property": "orbital make-up of the electronic states", "method": {"name": "r²SCAN, with Löwdin's projections of the states", "program": "our DFT code", "known_error": "In our tests on 61 crystals, our DFT code and VASP agreed within 0.05 eV on a centre and 1 point on a share nine times in ten, but another choice of orbitals often changes a share by 10 to 60% of itself, and typically moves a centre by 0.1 eV, or by 0.3 for an early metal's d and 0.7 for a metal's p."}, "notes": ["Our DFT code projects the states on free atoms' orbitals, made orthogonal by Löwdin's method, and our own script averages over energy, so counts and shares are approximate.", "A shell's centre is the mean energy of the middle 80% of its filled states, over all its element's atoms, and its marks are the means around their 10% and 90% points. Its count includes its share of the bonds, so a formally empty shell has one too.", "What a shell has below the lowest energy that is counted, as in the 2s bands of N, O and F, is left out, so its count can be short.", "Energies are from the valence-band top, and states are counted down to −12 eV, or −17 for Ba 5p. A shell may have gaps between its marks, so its centre is a mean and needn't be a level. Weight in a distant band can pull a mark far out, and the centre too.", "The shares of the highest filled and the lowest empty state are means over any states that are degenerate with them. Those within 0.3 eV can differ, since a flatter band nearby can outweigh that state.", "The empty d shell of Ba is projected on for the shares, and not for the counts.", "The d shell of Ba is wide enough to take in part of the neighbours' states, so its weight in the filled states can be too high.", "These states are calculated without spin–orbit coupling, which would split Ba 5p.", "The remaining notes are on the crystal's structure and ground state.", "Nearly all the compounds of Fr from which the hull is built are copies of like elements' compounds, so a missing competing phase is likelier than usual.", "The gap in r²SCAN is typically 20 to 30% too narrow, by our tests."], "caution": "Some of these results are doubtful; see the notes after them.", "values": {"filled_shells": {"Ba 5p": {"electrons_per_atom": 5.9, "centre_eV": -10.61, "lower_mark_eV": -10.8, "upper_mark_eV": -9.1}, "C 2p": {"electrons_per_atom": 1.4, "centre_eV": -5.73, "lower_mark_eV": -6.9, "upper_mark_eV": -4.8}, "O 2p": {"electrons_per_atom": 4.9, "centre_eV": -2.82, "lower_mark_eV": -6.8, "upper_mark_eV": -0.5}}, "shares_within_0.3_eV_of_the_valence_band_top_percent": {"O 2p": 95, "Ba 5d": 3, "the rest": 2}, "shares_within_0.3_eV_of_the_conduction_band_bottom_percent": {"Ba 5d": 4, "C 2p": 4, "O 2p": 2, "the rest": 90}, "shares_of_the_highest_filled_state_percent": {"O 2p": 96, "Ba 5d": 1, "the rest": 2}, "shares_of_the_lowest_empty_state_percent": {"the rest": 99}}, "structure": {"cell": {"a": 10.457}, "sites": [["Fr", "8a", 0.0572, 0.0572, 0.0572], ["Ba", "8a", 0.2919, 0.2919, 0.2919], ["C", "12b", 0.4092, 0, 0.25], ["O", "12b", 0.2852, 0, 0.25], ["O", "24c", 0.0299, 0.1066, 0.7577]], "relaxed_in": "r²SCAN", "starting_structure": "a guess, made by putting other elements into another crystal's structure, with its cell estimated from like compounds, by learned potentials and a fit to DFT's volumes"}, "ground_state": {"method": "r²SCAN", "program": "our DFT code", "energy_above_hull_meV_per_atom": 0, "magnetic_order": "none"}, "notes_on_the_results": {"notes": ["The highest energy at which Ba 5p holds most of the states is −10.43 eV, and the next band begins 2.50 eV above that.", "The rest of the states lies in shells that aren't named, such as most elements' outer s, or in no orbital, as between the atoms. At the conduction-band bottom it is so large that the named shells are a poor description. Most metals' empty p shells aren't projected on, so their neighbours' counts and shares take in part of that weight."]}, "run_times": {"this_property": ["Our DFT code, r²SCAN single point with density of states, 2 runs (32 atoms, 4×4×4 k-mesh, 8×8×8 k-mesh for the density of states): 73 s to 2.0 min each on 16 vCPUs (Intel Xeon).", "Of these, the runs added for the analysis of the shells (methods run: r²SCAN) used 31 vCPU-minutes.", "Of these, the runs added for the analysis of the band edges (methods run: r²SCAN) used 19 vCPU-minutes.", "A calculation may also rest on runs that weren't added for it."]}}